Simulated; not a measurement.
{"series": "Adsorption of compounds of Al on β-Si₃N₄(10-10) with 4.5 NH₂ and 4.5 NH per nm²", "what_changes": "the ligands", "about": "These values are gathered from the members' own records, and the series may have further members that aren't given here. A pair of members is compared in the methods that have both. The methods disagree on it if two put it in opposite orders, each by more than any stated margin, and it's otherwise too close to tell if one is within that margin. Signs are counted likewise. A percentage is null where the mean size is within the margin. Agreement between methods doesn't show that they're right.", "quantities": [{"quantity": "adsorption energy, in eV", "methods_and_checks": ["Plane-wave PAW DFT, with one adsorbate in a periodic slab's cell. A learned potential proposed the poses, r²SCAN+rVV10 relaxed the best, and the other functionals took its lowest structure, which they relaxed again on metals and left as it was elsewhere, so another form may be lower in them. Each value is for the lowest structure found in which the adsorbate stays whole, counted from the clean slab and the free adsorbate, and is negative for binding. A member that reacted in every start, or in effect in its lowest structure, is missing. Reactions weren't searched for and no barrier was calculated, so a member with no remark on a lower product may be only metastable too. Members can also differ in their cell, as each one's coverage shows, and unlike surfaces in their slab's thickness and in how fully they're ended."], "members": [{"member": "AlCl3", "note": "0.8 per nm²; Al bonded to the surface's N at 2.02 Å, hydrogen-bonded; counted from the monomer, though its vapour can be largely dimers; its class is unchecked against measurements", "r²SCAN+rVV10": -2.69, "rev-vdW-DF2": -2.48, "RPBE-D3": -2.42, "HSE06-D3": -2.89, "ωB97M-V": -2.75}, {"member": "AlMe2Cl", "note": "0.8 per nm²; Al bonded to the surface's N at 1.99 Å, hydrogen-bonded; counted from the monomer, though its vapour can be largely dimers; its class is unchecked against measurements", "r²SCAN+rVV10": -1.97, "rev-vdW-DF2": -1.81, "RPBE-D3": -1.81, "HSE06-D3": -2.09, "ωB97M-V": -1.99}, {"member": "AlMe3", "note": "0.8 per nm²; Al bonded to the surface's N at 2.03 Å; counted from the monomer, though its vapour can be largely dimers; its class is unchecked against measurements", "r²SCAN+rVV10": -1.61, "rev-vdW-DF2": -1.45, "RPBE-D3": -1.47, "HSE06-D3": -1.69, "ωB97M-V": -1.63}], "agreement": {"margin": 0.05, "all methods": {"on_each_member's_sign": {"agree": 3, "disagree": 0}, "on_each_pair's_order": {"agree": 3, "disagree": 0}}, "rev-vdW-DF2 against r²SCAN+rVV10": {"on_each_member's_sign": {"agree": 3, "disagree": 0}, "on_each_pair's_order": {"agree": 3, "disagree": 0}, "mean_difference": 0.177, "mean_absolute_difference_as_percent_of_the_mean_size": 8.5, "mean_absolute_difference_in_changes_between_members_as_percent_of_their_mean_size": 4.6}, "RPBE-D3 against r²SCAN+rVV10": {"on_each_member's_sign": {"agree": 3, "disagree": 0}, "on_each_pair's_order": {"agree": 3, "disagree": 0}, "mean_difference": 0.19, "mean_absolute_difference_as_percent_of_the_mean_size": 9.1, "mean_absolute_difference_in_changes_between_members_as_percent_of_their_mean_size": 12.0}, "HSE06-D3 against r²SCAN+rVV10": {"on_each_member's_sign": {"agree": 3, "disagree": 0}, "on_each_pair's_order": {"agree": 3, "disagree": 0}, "mean_difference": -0.133, "mean_absolute_difference_as_percent_of_the_mean_size": 6.4, "mean_absolute_difference_in_changes_between_members_as_percent_of_their_mean_size": 11.1}, "ωB97M-V against r²SCAN+rVV10": {"on_each_member's_sign": {"agree": 3, "disagree": 0}, "on_each_pair's_order": {"agree": 3, "disagree": 0}, "mean_difference": -0.0333, "mean_absolute_difference_as_percent_of_the_mean_size": 1.6, "mean_absolute_difference_in_changes_between_members_as_percent_of_their_mean_size": 3.7}}}]}